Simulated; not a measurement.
{"reaction": "MoO2(acac)2 + Si2H6 → MoO(SiH3O)(SiH3)(acac)2", "what": "Addition in the gas: the Si–SiH3 bond of Si2H6 adds across Mo=O, with SiH3 going to Mo.", "abbreviations": {"acac": "acetylacetonate, C5H7O2"}, "about": "One reaction of two uncharged molecules in the gas. The first is a precursor for atomic layer or chemical vapour deposition, a fragment of one or the product of its earlier exchanges, and the other a co-reactant, etchant, by-product or radical that it may meet. Such reactions run where doses overlap, and are only analogues of those on a surface. The reaction was listed by rule, so the same pair may react faster in another way, and its molecules may never have been made. Each is taken as a monomer, though some, such as BH3 and many of Al's, dimerise. Formulas show which atoms are joined, and no multiple bonds.", "method": {"program": "PySCF 2.15.1, in Gaussian basis sets with density fitting. Elements beyond Kr have scalar-relativistic core potentials, and lighter ones no relativity.", "search": "The learned potential OrbMol-v2 searched each molecule's shapes, conformers and spins. It sought the path from random guesses with the bonds half made, and by drawing the free molecules together, and followed each saddle down on both sides. Isomers of one complex are taken to interconvert freely.", "structures": "The lowest few forms of each molecule and the lowest path's saddles were relaxed in ωB97X-D3(BJ), in def2-TZVP with def2-SVP on C and H. So were that path's intermediates, and the reactants' complex and the deepest one where the potential binds them by over 34 kJ/mol, in one whole spin. That functional also gave the harmonic vibrations (by finite differences), the dipoles, the Mayer bond orders and the Hirshfeld charges, whose free atoms are spherical, spin-restricted Hartree–Fock ones.", "energies": "Single points on those structures in def2-TZVPD, with no counterpoise correction. ωB97M-V is the main method, and each molecule has the spin that is lowest in it. Open shells are unrestricted, and so is a singlet saddle, pair's complex or molecule with a partly filled d shell, where ωB97X-D3(BJ) finds that lower. Those states were tested for stability only in that functional, from which the others start. The d⁰ molecules of Cr, Ru and Os were tested too, unless a doubt says otherwise, but are taken as open shells only where all four functionals prefer that by 8 kJ/mol or more, since exact exchange favours it. Other singlet molecules are restricted and untested. r²SCAN has no exact exchange, and usually puts barriers too low. Spin–orbit coupling is left out, but for the levels of free O, OH and halogen atoms, which are from separate first-order PBE0 runs in our DFT code.", "thermal_terms": "Ideal gases at 1 bar, of rigid rotors with unscaled harmonic vibrations, each in one conformer. The entropy of modes under about 100 cm⁻¹ is damped by Grimme's formula. All the methods share these terms."}, "known_errors": ["Against measurements on small molecules, ωB97M-V missed three of our five marks. Its reaction enthalpies are off by 7 kJ/mol on average (8%) in 27 cases with no transition metal, which passed, and by 20 (24%) in 14 with one, which missed. Its 16 rates of abstraction are off threefold on average, which passed. Its 12 other rates are off twentyfold, and their changes between like cases by 106%, which missed. The worst are its only two of transition metals: Ti(NMe2)4 with NH3 is ten million times too slow, for no known reason, and Fe(CO)4 with H2, which changes spin, 20,000 times too fast. Its 20 activation energies are off by 7 kJ/mol (42%), which missed. In that order CCSD(T), which lacks that Ti case, is off by 6%, 16%, elevenfold, eightfold and 21%. Four more cases have no calculated rate. Nearly all the rates are of silanes and germanes, and none is of Mo, W, Ru, Rh or Ir, nor of an exchange between centres, a silylation, an addition to an oxo or a transfer of O.", "In 47 random cases with a rate, most of them small, a separate search from other random starts gave one over ten times higher in 1 (2%), by 300,000 times, and over ten times lower in 2.", "DFT refines only the potential's lowest saddle for a stage, unless that fails. "], "molecules": {"MoO2(acac)2": {"spin": "singlet", "charges_e": ["Mo +0.93"], "dipole_D": 7.13, "symmetry_number": 2}, "Si2H6": {"spin": "singlet", "reacting_bonds": ["Si–Si 2.33 Å, order 0.95"], "charges_e": ["Si +0.20"], "dipole_D": 0.0, "symmetry_number": 6}, "MoO(SiH3O)(SiH3)(acac)2": {"spin": "singlet", "reacting_bonds": ["Mo–Si 2.53 Å, order 0.85", "Si–O 1.61 Å, order 1.20"], "charges_e": ["Mo +0.78", "Si +0.32"], "dipole_D": 1.87, "symmetry_number": 1}}, "the_parted_bond_in_the_product": "Si–Si 5.59 Å, order 0.00", "reaction_enthalpy_at_298_K_kJ_mol": {"ωB97M-V": -59.0, "PW6B95-D3(BJ)": -47.4, "PBE0-D3(BJ)": -29.9, "r²SCAN-D4": -21.3, "range": "37.7 kJ/mol, 96% of their mean size", "signs": "agree"}, "of_which_zero_point_kJ_mol": 11.7, "reaction_entropy_at_298_K_J_mol_K": -180.1, "ωB97M-V_reaction_free_energy_at_1_bar_kJ_mol": {"100 °C": 9.0, "200 °C": 28.1, "300 °C": 47.3, "400 °C": 66.4}, "paths": [{"whole_spin": "singlet", "tries": 216, "path": "The lowest found, which DFT didn't confirm whole, so it has no rate. A lower one may exist.", "stages": [{"no_saddle_in_DFT": "The potential has one between the reactants' complex and the product. DFT converged one from it, but its descents didn't reach those minima.", "electronic_energy_of_the_potentials_saddle_over_the_free_reactants_kJ_mol": {"ωB97M-V": 169.4, "PW6B95-D3(BJ)": 150.2, "PBE0-D3(BJ)": 159.4, "r²SCAN-D4": 145.8, "range": "23.6 kJ/mol, 15% of their mean size", "signs": "agree"}}]}], "doubts": ["Some of these results are doubtful; see the notes after them."], "notes_on_the_results": {"doubts": ["In ωB97X-D3(BJ) MoO(SiH3O)(SiH3)(acac)2 has a singlet form at least 166 kJ/mol lower, in which a new O–Si bond has formed, so it may not last."]}, "run_times": ["search over shapes, conformers and spins, with the learned potential OrbMol-v2, 2 runs (31 to 39 atoms): 189 to 195 s each on 16 vCPUs (AMD EPYC, Intel Xeon).", "ωB97X-D3(BJ) relaxations and vibrations, and single points in four functionals, in PySCF, 3 runs (31 to 39 atoms): 3,719 to 14,171 s each on 32 vCPUs (AMD EPYC).", "search over shapes, conformers and spins, with the learned potential OrbMol-v2 (8 atoms): 16 s on 4 vCPUs (Intel Xeon).", "ωB97X-D3(BJ) relaxations and vibrations, and single points in four functionals, in PySCF (8 atoms): 60 s on 4 vCPUs (AMD EPYC).", "search for a reaction's path, with the learned potential OrbMol-v2, 2 runs (39 atoms): 2,620 to 3,626 s each on 16 vCPUs (AMD EPYC).", "ωB97X-D3(BJ) saddle search and vibrations, and single points in four functionals, in PySCF (39 atoms): 42,761 s on 32 vCPUs (AMD EPYC).", "ωB97X-D3(BJ) descents from a saddle, and single points in four functionals, in PySCF (39 atoms): 19,548 s on 32 vCPUs (AMD EPYC)."]}